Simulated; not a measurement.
{"formula": "NaPdGaO4", "space_group": "Imma", "property": "Bader charges", "method": {"name": "r²SCAN, with Bader's analysis of the density", "program": "our DFT code", "known_error": "In our tests on over 100 crystals, our DFT code's and VASP's mean charges of an element differed by 0.01 e in the median, and by about 0.3 e at most, in perchlorates, where our DFT code's match a calculation with all the electrons."}, "notes": ["Sites are numbered by element in the order of the structure's list, and are given only where an element's atoms differ by 0.05 e or more.", "A Bader charge is not an oxidation state: in a salt it's usually smaller, and in an alloy it also counts how the atoms share the space.", "Our own script averages the atoms' charges, and gives any maximum of the density on a bond between two like atoms of a non-metal or metalloid to those atoms.", "The remaining notes are on the crystal's structure and ground state.", "In our tests on compounds of Rh, Ir, Pd, Pt or Au with oxygen or a halogen, the gap in r²SCAN was typically 30 to 50% narrower than HSE06's, which may itself be too wide."], "structure": {"cell": {"a": 5.98, "b": 6.214, "c": 8.719}, "sites": [["Na", "4e", 0, 0.25, 0.6378], ["Pd", "4a", 0, 0, 0], ["Ga", "4c", 0.25, 0.25, 0.25], ["O", "8h", 0, 0.0402, 0.2305], ["O", "8i", 0.2152, 0.25, 0.0177]], "relaxed_in": "r²SCAN", "starting_structure": "a guess, made by putting other elements into another crystal's structure, and relaxing or resizing it with learned potentials"}, "values": {"mean_charges_e": {"Na": 0.87, "Pd": 1.46, "Ga": 1.96, "O": -1.07}, "charges_of_unlike_sites_e": {"O1": -1.16, "O2": -0.99}, "mean_basin_volumes_Å3": {"Na": 8.3, "Pd": 11.7, "Ga": 7.4, "O": 13.4}}, "ground_state": {"method": "r²SCAN", "program": "our DFT code", "energy_above_hull_meV_per_atom": 5, "magnetic_order": "none"}, "run_times": {"this_property": ["Our DFT code, r²SCAN single point with Bader charges (14 atoms, 288 k-points): 19 s on 4 vCPUs (AMD EPYC)."]}}